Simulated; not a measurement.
{"property": "nucleation of a metal on a surface: a small cluster, flat against heaped", "metal": "Co", "atoms": 4, "substrate": "bare hexagonal La₂O₃(0001)", "series": ["Co clusters on bare hexagonal La₂O₃(0001), by the number of atoms", "Clusters of 4 atoms on bare hexagonal La₂O₃(0001), by the metal", "Clusters of 4 Co atoms, by the substrate"], "slab": "The slab was cut from the bulk crystal, with 2 layers of five planes, of which the lowest is held. Its back is bare and relaxed. Its cell has 90 atoms.", "method": "Plane-wave PAW DFT, with a dipole correction, a 2×2 k-mesh and 0.03 eV of Gaussian smearing, from which the energies are extrapolated to none. r²SCAN+rVV10 (cutoff 570 eV) chose the structures. PBEsol (510 eV) and rev-vdW-DF2 (510 eV) relaxed those again wherever they give a value, with no wider search. All are on r²SCAN+rVV10's lattice. HSE06+D3(BJ) (510 eV) gives single points on r²SCAN+rVV10's structures. In the DFT code each final energy had a search for lower electronic states with collinear spins, which doesn't try every magnetic order. There is no spin–orbit, zero-point or thermal term, and no vibrations were calculated. The free atom is in each method's lowest state, which needn't be the real atom's.", "search": "The learned potentials PET-MAD-S v1.6.0 and PET-OMat-S v1.0.0 (with D3) and a third one relaxed 450 random, grown and altered starts, and any that split or came within 4.3 Å of its periodic image was dropped. r²SCAN+rVV10 at 450 eV on a 1×1 k-mesh shifted off Γ began to relax 17 of their low structures, and went on with 8, of which 3 had the full settings. A potential also chose some of the relaxations' steps, but every structure here ends on DFT's own forces (at most 0.06 eV/Å, or 0.08 in the other relaxed methods).", "definitions": "A cluster is heaped if an atom sits on top of others, or stands over 1.2 Å above one and clearly further from the slab, so an upright one counts. Any other is called flat, and can be tilted, puckered or even three-dimensional. Either may be a saddle. One under which a bond of the slab has parted counts apart, as reacted. Reactions, alloying and defects weren't searched for. But for their difference, the energies are of the lower of flat and heaped, and a positive binding is a gain.", "known_errors": "This method missed our own marks against measurements. In r²SCAN+rVV10, dimers' binding on metals had a median error of 47% (0.09 eV; always guessing the measured median gives 34%), too strong in 6 of 14, with the right sign in 10 of 11 changes over 0.1 eV. Lone atoms' binding, nearly all on metals, had a median error of 26% (0.53 eV; always guessing the measured median gives 15%), too strong in 21 of 26, with the right sign in 48 of 62 changes over 0.1 eV. Whether the flat cluster of six is the lower gave the observed wetting in 50 of 59 pairs, and wrongly said 'wets' in 9 and 'does not wet' in 0, while guessing that metals alone are wetted gets 50. No nitride, silica or passivated face was among these. A search of twice the effort from another seed, on 25 random pairs of this sort, ended over 0.1 eV lower for 8 of 129 structures and as much higher for 1 (by at most 1.2 eV, or 11% of that one's binding against free atoms). It found 6 forms that the first hadn't, and missed 3. With a denser mesh (and a metal one layer thicker) or a wider sheet, the binding per atom of 12 clusters of four against free atoms moved by at most 0.09 eV (2%). Heaped less flat moved by at most 0.11 eV (10% of its mean size), but for one case whose new search missed the lowest heap, by 2.0 eV.", "doubts": ["Some of these results are doubtful; see the notes after them."], "energies_eV": {"heaped less flat, for the whole cluster (positive if flat is lower)": {"r²SCAN+rVV10": -0.18, "PBEsol": -0.25, "rev-vdW-DF2": -0.32, "HSE06+D3(BJ)": 0.47}, "binding per atom, against lone adatoms": {"r²SCAN+rVV10": 1.21, "PBEsol": 2.09, "rev-vdW-DF2": 1.8, "HSE06+D3(BJ)": 0.84}, "binding of the last atom, against a lone adatom": {"r²SCAN+rVV10": 1.5, "PBEsol": 2.67, "rev-vdW-DF2": 2.36}, "energy per atom over the bulk metal": {"r²SCAN+rVV10": 1.92, "PBEsol": 2.0, "rev-vdW-DF2": 1.87}, "binding per atom, against free atoms": {"r²SCAN+rVV10": 2.97, "PBEsol": 3.82, "rev-vdW-DF2": 3.3, "HSE06+D3(BJ)": 2.21}, "binding against two clusters, of 2 and 2 atoms": {"r²SCAN+rVV10": 2.13, "PBEsol": 3.04, "rev-vdW-DF2": 2.75, "HSE06+D3(BJ)": 1.49}}, "agreement_on_the_sign": {"heaped less flat, for the whole cluster (positive if flat is lower)": "the methods disagree", "binding per atom, against lone adatoms": "all 4 methods agree"}, "structures_in_r²SCAN+rVV10": {"surface_cell_ang": [[11.79, 0.0], [-5.89, 10.21]], "flat": {"shape": "planar", "raised_atoms": 0, "distances_between_neighbours_ang": [2.23, 2.43, 2.44, 2.49, 2.5], "each_atom's_nearest_in_the_slab_ang": ["O 1.96", "O 1.90", "O 1.90", "O 1.90"], "heights_over_the_clean_slab's_highest_atom_but_H_ang": [1.68, 1.64, 1.64, 1.73], "largest_move_of_a_slab_atom_but_H_ang": 0.31, "bader_charge_e": 0.33, "atoms'_Hirshfeld_moments_muB": [2.0, 1.9, 1.9, 2.2], "moment_of_the_cell_muB": 8.0, "highest_filled_and_lowest_empty_level_on_the_mesh_from_the_vacuum_eV": [-3.63, -2.7], "binding_within_the_cluster_lifted_off_and_frozen_eV": 6.93, "binding_of_that_frozen_cluster_to_the_slab_eV": 4.79, "distance_to_its_periodic_image_ang": 8.3, "atoms_from_its_middle_ang": ["Co -1.88 -1.09 0.01", "Co 0.54 -0.97 -0.03", "Co -0.57 0.96 -0.03", "Co 1.91 1.11 0.05"], "nearest_slab_atoms_ang": ["O 2.99 1.71 -1.39", "O 1.06 -1.84 -1.64", "O -1.06 1.83 -1.65", "O -3.06 -1.77 -1.39", "La 0.95 0.54 -2.47", "La -1.02 -2.84 -2.21", "La -2.97 0.53 -2.21"]}, "heaped": {"shape": "three-dimensional", "raised_atoms": 1, "distances_between_neighbours_ang": [2.25, 2.25, 2.26, 2.27, 2.31, 2.49], "each_atom's_nearest_in_the_slab_ang": ["O 1.84", "O 1.85", "O 1.84", "O 4.10"], "heights_over_the_clean_slab's_highest_atom_but_H_ang": [1.7, 1.68, 1.7, 3.53], "largest_move_of_a_slab_atom_but_H_ang": 0.27, "bader_charge_e": 0.18, "atoms'_Hirshfeld_moments_muB": [1.5, 1.6, 1.5, 1.6], "moment_of_the_cell_muB": 6.0, "highest_filled_and_lowest_empty_level_on_the_mesh_from_the_vacuum_eV": [-3.39, -2.43], "binding_within_the_cluster_lifted_off_and_frozen_eV": 7.07, "binding_of_that_frozen_cluster_to_the_slab_eV": 4.83, "distance_to_its_periodic_image_ang": 9.3, "atoms_from_its_middle_ang": ["Co 1.13 -0.78 -0.45", "Co -1.11 -0.64 -0.47", "Co -0.11 1.37 -0.45", "Co 0.09 0.05 1.38"], "nearest_slab_atoms_ang": ["O 2.10 -1.22 -1.96", "O 0.00 2.43 -1.96", "O -2.10 -1.21 -1.93", "La 0.00 -2.30 -2.75", "La -1.99 1.15 -2.75", "La 1.95 1.13 -2.72"]}}, "states_in_HSE06+D3(BJ)": {"flat": {"moment_of_the_cell_muB": 8.0, "highest_filled_and_lowest_empty_level_on_the_mesh_from_the_vacuum_eV": [-3.71, -2.11]}, "heaped": {"moment_of_the_cell_muB": 6.0, "highest_filled_and_lowest_empty_level_on_the_mesh_from_the_vacuum_eV": [-4.08, -2.06]}, "clean slab": {"band_edges_from_the_vacuum_on_a_3x3_mesh_through_Gamma_eV": [-6.39, -1.05]}, "D3's_part_of_heaped_less_flat_which_can_jump_with_coordination_eV": 0.21}, "lone_adatom": {"binding_against_the_free_atom_eV": {"r²SCAN+rVV10": 1.77, "PBEsol": 1.73, "rev-vdW-DF2": 1.5, "HSE06+D3(BJ)": 1.38}, "in_r²SCAN+rVV10": {"each_atom's_nearest_in_the_slab_ang": ["O 1.84"], "heights_over_the_clean_slab's_highest_atom_but_H_ang": [1.91], "largest_move_of_a_slab_atom_but_H_ang": 0.07, "bader_charge_e": -0.04, "atoms'_Hirshfeld_moments_muB": [2.8], "moment_of_the_cell_muB": 3.0, "highest_filled_and_lowest_empty_level_on_the_mesh_from_the_vacuum_eV": [-4.06, -2.19]}}, "free_atom's_unpaired_electrons": {"r²SCAN+rVV10": 3.0, "PBEsol": 3.0, "rev-vdW-DF2": 3.0, "HSE06+D3(BJ)": 3.0}, "bulk_metal_cohesive_energy_eV": {"r²SCAN+rVV10": 4.89, "PBEsol": 5.82, "rev-vdW-DF2": 5.17}, "fcc_Co_over_the_hcp_that_is_the_reference_eV": {"r²SCAN+rVV10": -0.04, "PBEsol": 0.02, "rev-vdW-DF2": 0.02}, "clean_slab_in_r²SCAN+rVV10": {"band_edges_from_the_vacuum_on_a_3x3_mesh_through_Gamma_eV": [-5.77, -1.35]}, "other_runs": "Those of the lone adatom, the clean slab and the other references are in this pair's record of two atoms, and each smaller cluster's in its own.", "notes_on_the_results": {"doubts": ["The program questioned the state or energy of the flat cluster in HSE06+D3(BJ) (dispersion_reference_change)."]}, "run_times": ["relaxations with a learned potential, and not DFT, 5 runs (94 atoms): 1 to 15 s each on one shared H100.", "search for a cluster's structures on the learned potential PET-MAD-S v1.6.0 (94 atoms): 477 s on 8 vCPUs (Intel Xeon).", "search for a cluster's structures on the learned potential PET-OMat-S v1.0.0 (94 atoms): 359 s on 8 vCPUs (AMD EPYC).", "r²SCAN+rVV10 points of a first look at a cluster, in the DFT code, 10 runs (94 atoms): 245 to 554 s each on 8 vCPUs (AMD EPYC, AMD EPYC 9755, Intel Xeon).", "r²SCAN+rVV10 points of a first look at a cluster (first steps chosen on PET-MAD-S v1.6.0, corrected to them), in the DFT code, 4 runs (94 atoms): 256 to 811 s each on 8 vCPUs (AMD EPYC, AMD EPYC 9755, Intel Xeon).", "r²SCAN+rVV10 points of a first look at a cluster (first steps chosen on PET-OMat-S v1.0.0, corrected to them), in the DFT code, 3 runs (94 atoms): 345 to 862 s each on 8 vCPUs (AMD EPYC, Intel Xeon).", "r²SCAN+rVV10 points that relax a cluster (first steps chosen on PET-OMat-S v1.0.0, corrected to them), in the DFT code, 3 runs (94 atoms): 606 to 1,482 s each on 8 vCPUs (AMD EPYC, Intel Xeon).", "r²SCAN+rVV10 points that relax a cluster, in the DFT code, 3 runs (94 atoms): 200 to 698 s each on 8 vCPUs (AMD EPYC).", "r²SCAN+rVV10 points that relax a cluster (first steps chosen on PET-MAD-S v1.6.0, corrected to them), in the DFT code, 2 runs (94 atoms): 278 to 527 s each on 8 vCPUs (AMD EPYC, Intel Xeon).", "r²SCAN+rVV10 points that relax a cluster, with the search for lower states (first steps chosen on PET-OMat-S v1.0.0, corrected to them), in the DFT code (94 atoms): 5,904 s on 16 vCPUs (Intel Xeon).", "r²SCAN+rVV10 points that relax a cluster, with the search for lower states, in the DFT code (94 atoms): 3,197 s on 16 vCPUs (Intel Xeon).", "r²SCAN+rVV10 points that relax a cluster, with the search for lower states (first steps chosen on PET-MAD-S v1.6.0, corrected to them), in the DFT code (94 atoms): 2,538 s on 16 vCPUs (AMD EPYC).", "PBEsol points that relax a cluster, with the search for lower states (first steps chosen on PET-OMat-S v1.0.0, corrected to them), in the DFT code (94 atoms): 751 s on 16 vCPUs (AMD EPYC).", "rev-vdW-DF2 points that relax a cluster, with the search for lower states (first steps chosen on PET-OMat-S v1.0.0, corrected to them), in the DFT code (94 atoms): 3,447 s on 16 vCPUs (Intel Xeon).", "HSE06+D3(BJ) single point of a cluster on its slab, with the search for lower states, in the DFT code, 2 runs (94 atoms): 295 to 546 s each on one H100.", "r²SCAN+rVV10 single points of a cluster lifted off its slab, with the search for lower states, in the DFT code, 2 runs (4 atoms): 526 to 1,207 s each on 8 vCPUs (Intel Xeon).", "PBEsol points that relax a cluster, with the search for lower states, in the DFT code (94 atoms): 1,753 s on 16 vCPUs (AMD EPYC).", "rev-vdW-DF2 points that relax a cluster, with the search for lower states, in the DFT code (94 atoms): 1,198 s on 16 vCPUs (AMD EPYC)."]}